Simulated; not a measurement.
{"formula": "CsCmNb2O7", "space_group": "Pmc2_1", "property": "effective masses", "method": {"name": "r²SCAN without spin–orbit coupling or phonons, as the bare bands' conductivity masses, averaged over each edge's carriers at 300 K", "program": "The DFT code and BoltzTraP2 26.3.1"}, "notes": ["A carrier's mass is the harmonic mean over directions.", "The distance to the next band is the least at one k-point, among the states within 0.1 eV of the edge.", "The moments are held in their order, which a real crystal may have lost at 300 K. Another order, even of nearly the same energy, can halve or double a heavy mass.", "Values are capped at 50 mₑ. A heavier mass is only rough, and the interpolation's noise can make it far too light.", "In reality an actinide's 5f bands are much changed by spin–orbit coupling and by correlation, which are left out, so the figures for any edge that is made of them are only a rough guide.", "Coordinates of k are in the reciprocal axes of the conventional cell.", "The remaining notes are on the crystal's structure and ground state.", "Nearly all the compounds of Cm from which the hull is built are copies of like elements' compounds, so a missing competing phase is likelier than usual.", "The gap in r²SCAN is typically 20 to 30% too narrow, by our tests.", "With spin–orbit coupling a gap in r²SCAN is usually too narrow, so it needn't be nearer the real one than the gap without.", "r²SCAN can choose the wrong magnetic order, or give one to a crystal that really has none."], "caution": "Some of these results are doubtful; see the notes after them.", "values": {"electron_mass_mₑ": 1.0, "electron_masses_by_direction_mₑ": {"along c": 0.61, "along b": 0.79, "along a": "over 50"}, "electron_density_of_states_mass_mₑ": 2.6, "effective_density_of_conduction_states_at_300_K_per_cm3": 1.1e+20, "conduction_bottom_at": "zone-boundary point k = (0.5, 0, 0)", "distance_to_the_next_conduction_band_of_its_spin_eV": 0.01, "hole_mass_mₑ": 6.3, "hole_masses_by_direction_mₑ": {"along b": 3.3, "along c": 5.9, "along a": "over 50"}, "hole_density_of_states_mass_mₑ": 6.8, "effective_density_of_valence_states_at_300_K_per_cm3": 4.5e+20, "valence_top_at": "zone-boundary point k = (0.5, 0, 0)", "distance_to_the_next_valence_band_of_its_spin_eV": 0.27}, "structure": {"cell": {"a": 11.304, "b": 5.416, "c": 5.483}, "sites": [["Cs", "2a", 0, 0.2366, 0], ["Cm", "2b", 0.5, 0.2503, 0.0279], ["Nb", "4c", 0.2986, 0.2484, 0.4862], ["O", "2b", 0.5, 0.1704, 0.4524], ["O", "4c", 0.1448, 0.3009, 0.4948], ["O", "4c", 0.3083, 0.0581, 0.1674], ["O", "4c", 0.3569, 0.4633, 0.7579]], "relaxed_in": "r²SCAN", "starting_structure": "a guess, made by putting other elements into another crystal's structure, with its cell estimated from like compounds, by learned potentials and a fit to DFT's volumes"}, "ground_state": {"method": "r²SCAN", "program": "dft", "energy_above_hull_meV_per_atom": 14, "magnetic_order": "antiferromagnetic"}, "notes_on_the_results": {"notes": ["Electrons, whose edge lies at the zone-boundary point k = (0.5, 0, 0): 0.61 mₑ along c, 0.79 along b and 5000 along a, with a harmonic mean of 1.03. Their density-of-states mass, with all bands and valleys, is 2.65 mₑ. At the edge's own wavevector, the next band of its spin lies 0.01 eV higher. Among the states within 0.1 eV of the edge, that vertical distance is no smaller.", "Holes, whose edge lies at the zone-boundary point k = (0.5, 0, 0): 3.31 mₑ along b, 5.86 along c and 690 along a, with a harmonic mean of 6.32. Their density-of-states mass, with all bands and valleys, is 6.83 mₑ. At the edge's own wavevector, the next band of its spin lies 0.33 eV lower. Among the states within 0.1 eV of the edge, that vertical distance falls to about 0.27 eV."], "on_the_method": {"known_error": "We have no test on magnets or on bands as narrow as its holes', whose masses depend strongly on the functional, and whose real carriers often hop as small polarons."}}, "run_times": {"this_property": ["r²SCAN single point with band energies, 6 runs (22 atoms, 144 k-points, spin-polarised): from 2.1 min (bands at 1 k-point) to 6.8 min (bands at 320 k-points) on 16 vCPUs (Intel Xeon), summing to 27 min.", "BoltzTraP2, band interpolation and Boltzmann transport (22 atoms, 12 bands, 474 irreducible k-points): 6 s on 4 vCPUs (Intel Xeon).", "Together these used 7.3 vCPU-hours."]}}